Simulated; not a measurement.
{"material": "F-43m ZnSe(110) on C2/m As₂Te₃(201)", "family": "junctions of semiconductors and insulators", "design": {"substrate": "As2Te3", "film": "ZnSe", "fit": 1}, "method": "One abrupt interface between two stoichiometric slabs in vacuum, at 0 K, with the film strained to the substrate. Indices are on the axes of each space group's standard setting. Each crystal was relaxed beforehand in r²SCAN+rVV10 in VASP. The learned potential PET-MAD ranked its faces and endings, and with D3 chose the arrangement, and but for magnetic metals and some other magnets set the film's thinning and inner displacements and each slab's far face, which DFT holds as they are. r²SCAN+rVV10 in our DFT code (PAW, 480 eV, dipole correction) relaxed up to 6 Å on each side of the interface, and the same atoms of each slab alone, for up to three pairs of endings. The values are those of the pair with the highest work of separation less the cost of its two cuts, which is the potential's less what the bare slabs gain in DFT. Band edges are those of the unstrained bulk crystals in HSE06, plus any spin–orbit shift from r²SCAN in VASP, lined up by the atoms' potentials in each slab's middle, and followed to the interface along any field there.", "check_against_measurements": {"summary": "The valence offsets were compared with published measurements on 103 pairs, whatever face was measured, and the conduction offsets on 40, many of them derived from measured gaps. They were 0.91 and 0.93 eV off (root mean square). Half of the valence offsets were within 0.38 eV, but 19 missed by over 1 eV, and the worst by 3.9 eV. Sorted afterwards, those with a face that is said to be made neutral by a partly filled plane, or with a warning of a field, did no better than predicting no change, and those with a gap of over 6 eV were about 1.2 eV off. The work and the dipole are unchecked. About a fifth of the library was added after this comparison: most of its magnets, ordered alloys and semimetals, every crystal of over 24 atoms, and those with Pr, Nd or a noble gas.", "properties": {"valence offset": {"bar": "missed, with a mean error in a change of 0.92 eV, against a bar of 0.35 and 1.76 for predicting no change", "least_change_taken_as_resolved": "0.95 eV"}, "conduction offset": {"bar": "missed, with a mean error in a change of 0.70 eV, against a bar of 0.35 and 1.42 for predicting no change", "least_change_taken_as_resolved": "0.95 eV"}}}, "known_limit": "Our DFT code often warns that a k-mesh, which is shifted off Γ, lacks the crystal's symmetry. For 107 bulk crystals with that warning, the HSE06 gaps were within 0.1 eV of VASP's. Its effect on the slabs is untested.", "warnings": ["Spin–orbit coupling may close or invert As₂Te₃'s gap, which these edges don't allow for, so they may be out by a few tenths of an eV.", "Nothing tests how far the two crystals would react in time, or whether this interface could be grown. Other faces, endings or oxygen contents can give very different values."], "substrate": {"formula": "As2Te3", "space_group": "C2/m", "lattice_lengths_A": [14.653, 4.022, 10.022], "face": "(201)", "cells_in_the_ending": 1, "outer_planes_before_relaxing": "Te, Te at 0.6 Å, AsTe at 1.3 Å, As at 1.9 Å", "on_the_relaxed_bare_face": "each element's outermost atom lies at a depth of 0.0 Å for Te and 1.4 Å for As", "hse06_gap_eV": 0.67, "r2scan_rvv10_gap_without_spin_orbit_coupling_eV": 0.57, "spin_orbit_coupling_included": true, "bare_ionisation_energy_eV": 4.98, "bare_electron_affinity_eV": 4.31}, "film": {"formula": "ZnSe", "space_group": "F-43m", "lattice_lengths_A": [5.645, 5.645, 5.645], "face": "(110)", "cells_in_the_ending": 1, "outer_planes_before_relaxing": "ZnSe, ZnSe at 2.0 Å", "on_the_relaxed_bare_face": "each element's outermost atom lies at a depth of 0.0 Å for Se and 0.7 Å for Zn", "note": "The lattice lengths are the unstrained crystal's, and the bare levels the strained film's.", "hse06_gap_eV": 2.34, "r2scan_rvv10_gap_without_spin_orbit_coupling_eV": 1.87, "spin_orbit_coupling_included": true, "bare_ionisation_energy_eV": 6.17, "bare_electron_affinity_eV": 3.82}, "fit": "7 cells of ZnSe(110) on 3 of As₂Te₃(201), with [1-14] along [010], in 155.4 Å² and 260 atoms; the film is strained by +2.3% and −3.6% in the plane and +0.0% along its normal", "values": {"valence_offset_eV": -0.85, "conduction_offset_eV": 0.82, "work_of_separation_J_per_m2": 0.18, "shortest_distance_across_A": 2.86, "interface_dipole_eV": 0.34, "alignment": "straddling (type I), with the lower conduction edge in As₂Te₃ and the higher valence edge in As₂Te₃"}, "standard_errors": {}, "definitions": {"valence_offset_eV": "The film's valence edge less the substrate's.", "conduction_offset_eV": "The film's conduction edge less the substrate's.", "work_of_separation_J_per_m2": "The energy to part the interface into two relaxed slabs, with the film still strained.", "shortest_distance_across_A": "The shortest distance between an atom of the substrate and one of the film.", "interface_dipole_eV": "How far joining raises the film's levels against the substrate's, from where a common vacuum level puts them."}, "search": ["the learned potential PET-MAD, with D3's dispersion, relaxed 32 placings, and has a work of separation of 0.20 J/m² for this one", "As₂Te₃ ends, before relaxing and in one cell of its face, in Te, Te at 0.6 Å, AsTe at 1.3 Å, As at 1.9 Å", "ZnSe ends, before relaxing and in one cell of its face, in ZnSe, ZnSe at 2.0 Å"], "other_endings": [], "bonding": "shortest distance across 2.86 Å (Zn–Te, the film's atom first); contacts within 1.17 times their covalent radii and 0.7 Å of both atoms' shortest: Zn–Te 0.6 per nm² at 2.86 Å", "structure": {"cell_A": [[-12.065, 0.0, 0.0], [-2.011, -12.884, 0.0], [0.0, 0.0, 56.0]], "symbols": "Te Te As Te As As Te As Te Te Te Te As Te As As Te As Te Te Te Te As Te As As Te As Te Te Te Te As Te As As Te As Te Te Te Te As Te As As Te As Te Te Te Te As Te As As Te As Te Te Te Te As Te As As Te As Te Te Te Te As Te As As Te As Te Te Te Te As Te As As Te As Te Te Te Te As Te As As Te As Te Te Te Te As Te As As Te As Te Te Te Te As Te As As Te As Te Te Zn Se Zn Se Zn Se Zn Se Zn Se Zn Se Zn Se Zn Se Zn Se Zn Se Zn Se Zn Se Zn Se Zn Se Zn Se Zn Se Zn Se Zn Se Zn Se Zn Se Zn Se Zn Se Zn Se Zn Se Zn Se Zn Se Zn Se Zn Se Zn Se Zn Se Zn Se Zn Se Zn Se Zn Se Zn Se Zn Se Zn Se Zn Se Zn Se Zn Se Zn Se Zn Se Zn Se Zn Se Zn Se Zn Se Zn Se Zn Se Zn Se Zn Se Zn Se Zn Se Zn Se Zn Se Zn Se Zn Se Zn Se Zn Se Zn Se Zn Se Zn Se Zn Se Zn Se Zn Se Zn Se Zn Se Zn Se Zn Se Zn Se Zn Se", "substrate_atoms": 120, "positions_from_the_learned_potential_A": [[-10.05, -12.17, 6.89], [-8.04, -8.79, 7.45], [-8.03, -1.55, 8.2], [-10.06, -5.15, 8.15], [-8.04, -11.18, 8.74], [-10.06, -8.05, 9.33], [-10.04, -1.14, 9.94], [-8.04, -4.76, 9.93], [-10.05, -10.43, 10.63], [-8.04, -7.06, 11.22], [-10.05, -3.83, 12.54], [-8.04, -0.46, 13.18], [-10.05, -6.16, 13.78], [-8.04, -9.83, 13.92], [-8.04, -2.9, 14.46], [-8.04, -12.61, 15.03], [-8.04, -5.69, 15.57], [-10.05, -9.36, 15.71], [-10.05, -2.17, 16.31], [-10.05, -11.69, 16.95], [-8.04, -8.46, 18.22], [-10.05, -5.09, 18.86], [-8.04, -10.79, 19.46], [-8.04, -1.57, 19.6], [-10.05, -7.53, 20.14], [-8.04, -4.36, 20.71], [-10.05, -10.32, 21.25], [-10.05, -1.1, 21.4], [-8.04, -6.8, 21.99], [-10.05, -3.43, 22.63], [-8.02, -0.25, 23.93], [-8.05, -9.69, 24.55], [-8.04, -2.5, 25.28], [-10.08, -6.06, 25.32], [-8.06, -12.09, 25.85], [-10.07, -8.94, 26.46], [-10.06, -2.07, 27.06], [-8.06, -5.63, 27.09], [-10.06, -11.36, 27.68], [-8.13, -7.79, 28.53], [-6.03, -12.17, 6.89], [-4.02, -8.79, 7.45], [-4.01, -1.55, 8.2], [-6.04, -5.15, 8.15], [-4.02, -11.18, 8.74], [-6.04, -8.05, 9.33], [-6.02, -1.14, 9.94], [-4.02, -4.76, 9.93], [-6.03, -10.43, 10.63], [-4.02, -7.06, 11.22], [-6.03, -3.83, 12.54], [-4.02, -0.46, 13.18], [-6.03, -6.16, 13.78], [-4.02, -9.83, 13.92], [-4.02, -2.9, 14.46], [-4.02, -12.61, 15.03], [-4.02, -5.69, 15.57], [-6.03, -9.36, 15.71], [-6.03, -2.17, 16.31], [-6.03, -11.69, 16.95], [-4.02, -8.46, 18.22], [-6.03, -5.09, 18.86], [-4.02, -10.79, 19.46], [-4.02, -1.57, 19.6], [-6.03, -7.53, 20.14], [-4.02, -4.36, 20.71], [-6.03, -10.32, 21.25], [-6.03, -1.1, 21.4], [-4.02, -6.8, 21.99], [-6.03, -3.43, 22.63], [-4.02, -0.24, 23.96], [-4.14, -9.74, 24.51], [-4.03, -2.51, 25.27], [-6.07, -6.12, 25.31], [-4.05, -12.14, 25.86], [-6.0, -9.02, 26.36], [-6.03, -2.07, 27.06], [-4.0, -5.76, 27.0], [-6.08, -11.39, 27.73], [-3.85, -8.11, 28.1], [-2.0, -12.17, 6.89], [-12.06, -8.79, 7.45], [-12.05, -1.55, 8.2], [-2.02, -5.15, 8.15], [-12.07, -11.18, 8.74], [-2.01, -8.05, 9.33], [-2.0, -1.14, 9.94], [-12.06, -4.76, 9.93], [-2.0, -10.43, 10.63], [-12.06, -7.06, 11.22], [-2.01, -3.83, 12.54], [-12.06, -0.46, 13.18], [-2.01, -6.16, 13.78], [-12.06, -9.83, 13.92], [-12.06, -2.9, 14.46], [-12.06, -12.61, 15.03], [-12.06, -5.69, 15.57], [-2.01, -9.36, 15.71], [-2.01, -2.17, 16.31], [-2.01, -11.69, 16.95], [-12.06, -8.46, 18.22], [-2.01, -5.09, 18.86], [-12.06, -10.79, 19.46], [-12.06, -1.57, 19.6], [-2.01, -7.53, 20.14], [-12.06, -4.36, 20.71], [-2.01, -10.32, 21.25], [-2.01, -1.1, 21.4], [-12.06, -6.8, 21.99], [-2.01, -3.43, 22.63], [-12.08, -0.2, 23.96], [-11.9, -9.73, 24.44], [-12.06, -2.48, 25.28], [-1.99, -6.06, 25.23], [-12.03, -12.09, 25.79], [-1.96, -8.96, 26.31], [-2.02, -2.07, 27.05], [-12.1, -5.7, 27.04], [-1.96, -11.34, 27.64], [-12.17, -8.05, 28.2], [-7.64, -4.46, 48.45], [-8.19, -6.66, 49.11], [-5.08, -1.55, 47.04], [-5.92, -3.85, 46.92], [-7.26, -4.32, 44.93], [-9.25, -2.94, 44.97], [-5.1, -1.56, 42.96], [-5.93, -3.85, 42.96], [-7.26, -4.32, 40.96], [-9.23, -2.93, 40.96], [-5.1, -1.56, 38.97], [-5.93, -3.85, 38.97], [-7.26, -4.32, 36.97], [-9.23, -2.93, 36.97], [-5.1, -1.58, 35.0], [-5.95, -3.87, 34.93], [-7.24, -4.35, 32.86], [-9.21, -2.92, 32.99], [-5.46, -1.73, 31.45], [-6.02, -3.91, 30.77], [-1.04, -6.3, 48.45], [-1.59, -8.5, 49.11], [-10.54, -3.39, 47.04], [-11.38, -5.69, 46.92], [-12.72, -6.17, 44.93], [-2.64, -4.78, 44.97], [-10.56, -3.4, 42.96], [-11.39, -5.69, 42.96], [-12.71, -6.16, 40.96], [-2.63, -4.77, 40.96], [-10.56, -3.4, 38.97], [-11.39, -5.69, 38.97], [-12.71, -6.16, 36.97], [-2.63, -4.77, 36.97], [-10.56, -3.4, 34.99], [-11.41, -5.69, 34.95], [-12.61, -6.14, 32.84], [-2.56, -4.76, 32.99], [-10.89, -3.5, 31.42], [-11.41, -5.69, 30.77], [-6.49, -8.14, 48.45], [-7.05, -10.34, 49.11], [-3.93, -5.23, 47.04], [-4.77, -7.53, 46.92], [-6.12, -8.01, 44.93], [-8.1, -6.62, 44.97], [-3.95, -5.24, 42.96], [-4.78, -7.53, 42.96], [-6.11, -8.0, 40.96], [-8.08, -6.61, 40.96], [-3.95, -5.24, 38.97], [-4.78, -7.53, 38.97], [-6.11, -8.0, 36.97], [-8.08, -6.61, 36.97], [-3.94, -5.22, 34.99], [-4.78, -7.52, 35.02], [-6.21, -7.97, 33.11], [-8.17, -6.6, 32.94], [-4.33, -5.35, 31.54], [-4.98, -7.57, 31.1], [-11.95, -9.98, 48.45], [-12.5, -12.18, 49.11], [-9.39, -7.07, 47.04], [-10.23, -9.37, 46.92], [-11.57, -9.85, 44.93], [-1.49, -8.46, 44.97], [-9.41, -7.08, 42.96], [-10.24, -9.37, 42.96], [-11.56, -9.84, 40.96], [-1.48, -8.45, 40.96], [-9.41, -7.08, 38.97], [-10.24, -9.37, 38.97], [-11.56, -9.84, 36.97], [-1.48, -8.45, 36.97], [-9.43, -7.06, 34.98], [-10.25, -9.37, 34.99], [-11.55, -9.83, 32.97], [-1.45, -8.42, 33.01], [-9.54, -7.21, 30.99], [-10.37, -9.48, 30.91], [-5.34, -11.83, 48.45], [-3.89, -1.13, 49.11], [-2.79, -8.91, 47.04], [-3.63, -11.21, 46.92], [-4.97, -11.69, 44.93], [-6.95, -10.3, 44.97], [-2.8, -8.92, 42.96], [-3.63, -11.21, 42.96], [-4.96, -11.68, 40.96], [-6.93, -10.29, 40.96], [-2.8, -8.92, 38.97], [-3.63, -11.21, 38.97], [-4.96, -11.68, 36.97], [-6.93, -10.29, 36.97], [-2.8, -8.92, 35.0], [-3.64, -11.21, 34.96], [-4.96, -11.67, 32.94], [-6.95, -10.3, 33.04], [-3.2, -9.04, 31.54], [-3.76, -11.23, 30.88], [-8.79, -0.78, 48.45], [-9.34, -2.98, 49.11], [-8.24, -10.75, 47.04], [-7.07, -0.16, 46.92], [-8.41, -0.64, 44.93], [-12.41, -12.14, 44.97], [-8.26, -10.76, 42.96], [-7.08, -0.17, 42.96], [-8.4, -0.64, 40.96], [-12.39, -12.13, 40.96], [-8.26, -10.76, 38.97], [-7.08, -0.17, 38.97], [-8.4, -0.64, 36.97], [-12.39, -12.13, 36.97], [-8.29, -10.79, 35.03], [-7.1, -0.19, 34.95], [-8.38, -0.63, 32.89], [-12.38, -12.13, 33.0], [-8.62, -10.93, 31.48], [-7.16, -0.24, 30.82], [-2.18, -2.62, 48.45], [-2.74, -4.82, 49.11], [-13.7, -12.59, 47.04], [-0.47, -2.0, 46.92], [-1.81, -2.48, 44.93], [-3.79, -1.1, 44.97], [-13.72, -12.6, 42.96], [-0.47, -2.01, 42.96], [-1.8, -2.48, 40.96], [-3.77, -1.09, 40.96], [-13.72, -12.6, 38.97], [-0.47, -2.01, 38.97], [-1.8, -2.48, 36.97], [-3.77, -1.09, 36.97], [-13.72, -12.62, 35.0], [-0.49, -2.02, 34.94], [-1.75, -2.45, 32.86], [-3.76, -1.1, 32.99], [-2.02, -12.7, 31.45], [-0.55, -2.01, 30.78]], "relaxed_positions_A": [[-10.05, -12.17, 6.89], [-8.04, -8.79, 7.45], [-8.03, -1.55, 8.2], [-10.06, -5.15, 8.15], [-8.04, -11.18, 8.74], [-10.06, -8.05, 9.33], [-10.04, -1.14, 9.94], [-8.04, -4.76, 9.93], [-10.05, -10.43, 10.63], [-8.04, -7.06, 11.22], [-10.05, -3.83, 12.54], [-8.04, -0.46, 13.18], [-10.05, -6.16, 13.78], [-8.04, -9.83, 13.92], [-8.04, -2.9, 14.46], [-8.04, -12.61, 15.03], [-8.04, -5.69, 15.57], [-10.05, -9.36, 15.71], [-10.05, -2.17, 16.31], [-10.05, -11.69, 16.95], [-8.04, -8.46, 18.22], [-10.05, -5.09, 18.86], [-8.04, -10.79, 19.46], [-8.04, -1.57, 19.6], [-10.05, -7.53, 20.14], [-8.04, -4.36, 20.71], [-10.05, -10.32, 21.25], [-10.05, -1.1, 21.4], [-8.04, -6.8, 21.99], [-10.05, -3.43, 22.63], [-8.03, -0.22, 23.87], [-8.05, -9.69, 24.55], [-8.04, -2.5, 25.18], [-10.07, -6.17, 25.28], [-8.05, -12.12, 25.84], [-10.09, -8.97, 26.47], [-10.05, -2.01, 26.96], [-8.06, -5.63, 27.04], [-10.06, -11.41, 27.66], [-8.11, -7.74, 28.54], [-6.03, -12.17, 6.89], [-4.02, -8.79, 7.45], [-4.01, -1.55, 8.2], [-6.04, -5.15, 8.15], [-4.02, -11.18, 8.74], [-6.04, -8.05, 9.33], [-6.02, -1.14, 9.94], [-4.02, -4.76, 9.93], [-6.03, -10.43, 10.63], [-4.02, -7.06, 11.22], [-6.03, -3.83, 12.54], [-4.02, -0.46, 13.18], [-6.03, -6.16, 13.78], [-4.02, -9.83, 13.92], [-4.02, -2.9, 14.46], [-4.02, -12.61, 15.03], [-4.02, -5.69, 15.57], [-6.03, -9.36, 15.71], [-6.03, -2.17, 16.31], [-6.03, -11.69, 16.95], [-4.02, -8.46, 18.22], [-6.03, -5.09, 18.86], [-4.02, -10.79, 19.46], [-4.02, -1.57, 19.6], [-6.03, -7.53, 20.14], [-4.02, -4.36, 20.71], [-6.03, -10.32, 21.25], [-6.03, -1.1, 21.4], [-4.02, -6.8, 21.99], [-6.03, -3.43, 22.63], [-4.02, -0.21, 23.9], [-4.11, -9.73, 24.51], [-4.03, -2.51, 25.17], [-6.1, -6.21, 25.26], [-4.03, -12.18, 25.83], [-5.99, -9.05, 26.33], [-6.03, -2.05, 26.95], [-4.0, -5.8, 26.92], [-6.06, -11.43, 27.68], [-3.9, -8.1, 28.12], [-2.0, -12.17, 6.89], [-12.06, -8.79, 7.45], [-12.05, -1.55, 8.2], [-2.02, -5.15, 8.15], [-12.07, -11.18, 8.74], [-2.01, -8.05, 9.33], [-2.0, -1.14, 9.94], [-12.06, -4.76, 9.93], [-2.0, -10.43, 10.63], [-12.06, -7.06, 11.22], [-2.01, -3.83, 12.54], [-12.06, -0.46, 13.18], [-2.01, -6.16, 13.78], [-12.06, -9.83, 13.92], [-12.06, -2.9, 14.46], [-12.06, -12.61, 15.03], [-12.06, -5.69, 15.57], [-2.01, -9.36, 15.71], [-2.01, -2.17, 16.31], [-2.01, -11.69, 16.95], [-12.06, -8.46, 18.22], [-2.01, -5.09, 18.86], [-12.06, -10.79, 19.46], [-12.06, -1.57, 19.6], [-2.01, -7.53, 20.14], [-12.06, -4.36, 20.71], [-2.01, -10.32, 21.25], [-2.01, -1.1, 21.4], [-12.06, -6.8, 21.99], [-2.01, -3.43, 22.63], [-12.08, -0.16, 23.9], [-11.92, -9.69, 24.5], [-12.06, -2.48, 25.17], [-1.99, -6.22, 25.16], [-12.03, -12.11, 25.79], [-1.97, -9.0, 26.37], [-2.01, -2.03, 26.95], [-12.12, -5.76, 26.97], [-1.96, -11.41, 27.64], [-12.16, -8.07, 28.22], [-7.64, -4.46, 48.47], [-8.19, -6.65, 49.13], [-5.08, -1.54, 47.06], [-5.92, -3.84, 46.94], [-7.26, -4.32, 44.95], [-9.25, -2.93, 45.0], [-5.1, -1.56, 42.98], [-5.93, -3.85, 42.98], [-7.25, -4.32, 40.99], [-9.23, -2.93, 40.99], [-5.1, -1.56, 38.99], [-5.93, -3.85, 38.99], [-7.25, -4.32, 36.99], [-9.23, -2.93, 36.99], [-5.1, -1.58, 35.02], [-5.95, -3.87, 34.95], [-7.24, -4.36, 32.86], [-9.2, -2.92, 33.02], [-5.46, -1.73, 31.49], [-6.02, -3.91, 30.78], [-1.03, -6.3, 48.47], [-1.59, -8.49, 49.13], [-10.54, -3.38, 47.06], [-11.38, -5.68, 46.94], [-12.72, -6.16, 44.95], [-2.64, -4.77, 45.0], [-10.56, -3.4, 42.98], [-11.39, -5.69, 42.98], [-12.71, -6.16, 40.99], [-2.62, -4.77, 40.99], [-10.56, -3.4, 38.99], [-11.39, -5.69, 38.99], [-12.71, -6.16, 36.99], [-2.62, -4.77, 36.99], [-10.56, -3.4, 35.01], [-11.42, -5.68, 34.97], [-12.6, -6.14, 32.85], [-2.55, -4.75, 33.02], [-10.89, -3.49, 31.45], [-11.41, -5.69, 30.79], [-6.49, -8.14, 48.47], [-7.04, -10.33, 49.13], [-3.93, -5.22, 47.06], [-4.77, -7.52, 46.94], [-6.11, -8.0, 44.95], [-8.1, -6.61, 45.0], [-3.95, -5.24, 42.98], [-4.78, -7.53, 42.98], [-6.1, -8.0, 40.99], [-8.08, -6.61, 40.99], [-3.95, -5.24, 38.99], [-4.78, -7.53, 38.99], [-6.1, -8.0, 36.99], [-8.08, -6.61, 36.99], [-3.94, -5.22, 35.01], [-4.78, -7.52, 35.04], [-6.22, -7.97, 33.13], [-8.18, -6.6, 32.95], [-4.33, -5.34, 31.58], [-4.98, -7.55, 31.14], [-11.95, -9.98, 48.47], [-12.5, -12.17, 49.13], [-9.39, -7.06, 47.06], [-10.23, -9.36, 46.94], [-11.57, -9.84, 44.95], [-1.49, -8.45, 45.0], [-9.41, -7.08, 42.98], [-10.24, -9.37, 42.98], [-11.56, -9.84, 40.99], [-1.48, -8.45, 40.99], [-9.41, -7.08, 38.99], [-10.24, -9.37, 38.99], [-11.56, -9.84, 36.99], [-1.48, -8.45, 36.99], [-9.43, -7.06, 35.0], [-10.24, -9.36, 35.01], [-11.53, -9.82, 32.98], [-1.44, -8.41, 33.04], [-9.52, -7.2, 30.97], [-10.37, -9.47, 30.92], [-5.34, -11.82, 48.47], [-3.88, -1.13, 49.13], [-2.78, -8.9, 47.06], [-3.62, -11.2, 46.94], [-4.96, -11.68, 44.95], [-6.95, -10.29, 45.0], [-2.8, -8.92, 42.98], [-3.63, -11.21, 42.98], [-4.96, -11.68, 40.99], [-6.93, -10.29, 40.99], [-2.8, -8.92, 38.99], [-3.63, -11.21, 38.99], [-4.96, -11.68, 36.99], [-6.93, -10.29, 36.99], [-2.8, -8.92, 35.02], [-3.64, -11.21, 34.98], [-4.95, -11.66, 32.94], [-6.95, -10.3, 33.07], [-3.2, -9.03, 31.58], [-3.76, -11.21, 30.88], [-8.79, -0.78, 48.47], [-9.34, -2.97, 49.13], [-8.24, -10.75, 47.06], [-7.07, -0.16, 46.94], [-8.41, -0.64, 44.95], [-12.41, -12.13, 45.0], [-8.26, -10.76, 42.98], [-7.08, -0.16, 42.98], [-8.4, -0.64, 40.99], [-12.39, -12.13, 40.99], [-8.26, -10.76, 38.99], [-7.08, -0.16, 38.99], [-8.4, -0.64, 36.99], [-12.39, -12.13, 36.99], [-8.29, -10.79, 35.05], [-7.1, -0.19, 34.98], [-8.38, -0.63, 32.9], [-12.38, -12.12, 33.03], [-8.63, -10.94, 31.51], [-7.17, -0.25, 30.83], [-2.18, -2.62, 48.47], [-2.73, -4.81, 49.13], [-13.7, -12.59, 47.06], [-0.46, -2.0, 46.94], [-1.81, -2.48, 44.95], [-3.79, -1.09, 45.0], [-13.72, -12.6, 42.98], [-0.47, -2.01, 42.98], [-1.8, -2.48, 40.99], [-3.77, -1.08, 40.99], [-13.72, -12.6, 38.99], [-0.47, -2.01, 38.99], [-1.8, -2.48, 36.99], [-3.77, -1.08, 36.99], [-13.72, -12.61, 35.02], [-0.49, -2.01, 34.97], [-1.74, -2.45, 32.87], [-3.75, -1.09, 33.02], [-2.02, -12.69, 31.47], [-0.55, -2.01, 30.79]], "largest_force_eV_per_A": 0.027}, "run_times": ["structure search with the learned potential PET-MAD and D3 (260 atoms): 816 s on 16 vCPUs (AMD EPYC).", "r²SCAN+rVV10 potentials and edges of a bulk crystal in our DFT code, 2 runs (2 to 10 atoms): 5 to 6 s each on 16 vCPUs (AMD EPYC, Intel Xeon).", "HSE06 band edges of a bulk crystal in our DFT code, 2 runs (2 to 10 atoms): 6 to 19 s each on 16 vCPUs (AMD EPYC).", "r²SCAN+rVV10 relaxation of a slab in our DFT code (260 atoms): 1,001 s on 60 vCPUs (Intel Xeon).", "r²SCAN+rVV10 single point of a slab in our DFT code (260 atoms): 297 s on 60 vCPUs (Intel Xeon).", "r²SCAN+rVV10 relaxation of a slab in our DFT code, 2 runs (120 to 140 atoms): 157 to 455 s each on 16 vCPUs (AMD EPYC).", "r²SCAN+rVV10 single point of a slab in our DFT code, 2 runs (120 to 140 atoms): 148 to 160 s each on 16 vCPUs (AMD EPYC).", "r²SCAN+rVV10 relaxation of a slab in our DFT code, with no result as it stopped with an error, 2 runs: 295 to 301 s each on 16 vCPUs (AMD EPYC).", "r²SCAN+rVV10 single point of a slab in our DFT code, with no result as it stopped with an error, 2 runs: 447 s each on 16 vCPUs (AMD EPYC)."]}